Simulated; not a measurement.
{"series": "Wet etching by H₂O₂ with NH₃, as an oxidant, with 3 further water molecules: Si–H, with OH or F on the centre", "what_changes": "the number of F groups on the centre", "about": "These values are gathered from the members' own records, and the series may have further members that aren't given here. A pair of members is compared in the methods that have both. The methods disagree on it if two put it in opposite orders, each by more than any stated margin, and it's otherwise too close to tell if one is within that margin. Signs are counted likewise. A percentage is null where the mean size is within the margin. Agreement between methods doesn't show that they're right.", "quantities": [{"quantity": "the free-energy barrier at 25 °C, in kJ/mol, as the largest rise from the separate reactants, their complex or an intermediate", "methods_and_checks": ["Each cluster is a free molecule, whose name gives the bond that breaks after a dash, or as atoms 1 and 2 of its SMILES, and one step's rate isn't a film's etch rate. The functionals' values are def2-TZVPD single points by PySCF 2.15.1, in SMD water unless another continuum is named, on B3LYP-D4's structures, which a learned potential proposed, and with B3LYP-D4's vibrations. Any CCSD(T) is Psi4 1.11's DLPNO, with MP2's correction to the basis limit and ωB97M-V's solvation. The separate reactants are the cluster alone, and the etchant with its waters, each at 1 mol/L but for water, which is pure. Every method's barrier is along the path whose top is the lowest found by ωB97M-V, though it may start from a minimum beside that path, and every method's highest free energy is on that same path, which needn't be the lowest by the other methods. These calculations missed their check against measurements. ωB97M-V's barriers are 13 kJ/mol (17%) off on average for molecules in water, and order 49 of 53 clearly different pairs rightly, but its differences are about as far off as the measured ones are large. Against films' etch rates it's 27 kJ/mol (30%) off for Si, Ge and their compounds, and 44 (54%) too low for metals' oxides. It orders only 24 of 35 clear pairs of films rightly, and wrongly makes nitride faster than silica in dilute HF, and Ge slower than Si in H₂O₂.", "In our oxidations by peroxides, ωB97M-V is on average 14 kJ/mol (about 12% of the barrier) above CCSD(T) at 100 highest saddles whose O–O is over 1.7 Å, by up to 49, but on average level with it at 292 shorter ones. So a barrier with a long O–O is probably too high, and its choice between two mechanisms with unlike O–O lengths is unreliable.", "The products' complex is the lowest oxidised form that was found, which may lie further steps beyond the last saddle.", "The etchant's parts start together, and the cost of bringing them together from a dilute bath is left out."], "members": [{"member": "Si(OH)₃–H", "note": "Oxidation in several steps. Its zero leaves out the coming together of NH₃ and H₂O₂ from a dilute bath, whose free energy is +3 kJ/mol by ωB97M-V at 1 mol/L, from three waters round each.", "ωB97M-V": 85.9, "PBE0-D3(BJ)": 68.0, "r²SCAN-D4": 39.8, "LC-ωPBE-D3(BJ)": 107.1, "CCSD(T)": 76.7, "ωB97M-V in C-PCM": 86.6}, {"member": "SiF₃–H", "note": "Oxidation in several steps. Its zero leaves out the coming together of NH₃ and H₂O₂ from a dilute bath, whose free energy is +3 kJ/mol by ωB97M-V at 1 mol/L, from three waters round each.", "ωB97M-V": 87.5, "LC-ωPBE-D3(BJ)": 108.2, "ωB97M-V in C-PCM": 85.6}]}, {"quantity": "the path's highest free energy above the separate reactants at 25 °C, in kJ/mol", "methods_and_checks": ["Each cluster is a free molecule, whose name gives the bond that breaks after a dash, or as atoms 1 and 2 of its SMILES, and one step's rate isn't a film's etch rate. The functionals' values are def2-TZVPD single points by PySCF 2.15.1, in SMD water unless another continuum is named, on B3LYP-D4's structures, which a learned potential proposed, and with B3LYP-D4's vibrations. Any CCSD(T) is Psi4 1.11's DLPNO, with MP2's correction to the basis limit and ωB97M-V's solvation. The separate reactants are the cluster alone, and the etchant with its waters, each at 1 mol/L but for water, which is pure. Every method's barrier is along the path whose top is the lowest found by ωB97M-V, though it may start from a minimum beside that path, and every method's highest free energy is on that same path, which needn't be the lowest by the other methods. These calculations missed their check against measurements. ωB97M-V's barriers are 13 kJ/mol (17%) off on average for molecules in water, and order 49 of 53 clearly different pairs rightly, but its differences are about as far off as the measured ones are large. Against films' etch rates it's 27 kJ/mol (30%) off for Si, Ge and their compounds, and 44 (54%) too low for metals' oxides. It orders only 24 of 35 clear pairs of films rightly, and wrongly makes nitride faster than silica in dilute HF, and Ge slower than Si in H₂O₂.", "In our oxidations by peroxides, ωB97M-V is on average 14 kJ/mol (about 12% of the barrier) above CCSD(T) at 100 highest saddles whose O–O is over 1.7 Å, by up to 49, but on average level with it at 292 shorter ones. So a barrier with a long O–O is probably too high, and its choice between two mechanisms with unlike O–O lengths is unreliable.", "The products' complex is the lowest oxidised form that was found, which may lie further steps beyond the last saddle.", "The etchant's parts start together, and the cost of bringing them together from a dilute bath is left out."], "members": [{"member": "Si(OH)₃–H", "ωB97M-V": 85.9, "PBE0-D3(BJ)": 68.0, "r²SCAN-D4": 39.8, "LC-ωPBE-D3(BJ)": 107.1, "CCSD(T)": 76.7, "ωB97M-V in C-PCM": 86.6}, {"member": "SiF₃–H", "ωB97M-V": 52.6, "LC-ωPBE-D3(BJ)": 72.6, "ωB97M-V in C-PCM": 56.7}]}]}